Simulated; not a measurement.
{"series": "Pairs of Sn on a site of Si with a defect on a site of Si in α-quartz, at the charge -1", "what_changes": "the partner", "about": "These values are gathered from the members' own records, and the series may have further members that aren't given here. A pair of members is compared in the methods that have both. The methods disagree on it if two put it in opposite orders, each by more than any stated margin, and it's otherwise too close to tell if one is within that margin. Signs are counted likewise. A percentage is null where the mean size is within the margin. Agreement between methods doesn't show that they're right.", "quantities": [{"quantity": "the relaxation volume with the Fermi level tied to the valence band's edge, in Å³", "methods_and_checks": ["Plane-wave PAW DFT, from supercells' stresses, with each method on its own lattice. Against measurements, and as a share of their mean size, HSE06 missed the volumes of 12 dopants in Si, Ge, GaAs and diamond by 20% on average, the pressure shifts of 16 levels in Si, Ge, GaAs and InP by 19%, and the traceless dipoles of 6 defects in Si and diamond by 26%, with every clear sign right. Most of those levels' shifts are largely the band's own. No other host was checked, and so no oxide or nitride."], "members": [{"member": "B on a site of Si", "note": "This volume may depend on the supercell.", "r²SCAN": 0.0}, {"member": "Ga on a site of Si", "note": "In the search this pair lay above its separated parts at every Fermi level, so it isn't bound, and would last only while they can't move.", "HSE06": 22.3, "DD-r²SCAN": 24.0, "r²SCAN": 23.2}, {"member": "Mg on a site of Si", "note": "This volume may depend on the supercell."}]}]}